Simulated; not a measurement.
{"series": "Ni clusters on Pt(111)", "what_changes": "the number of atoms", "about": "These values are gathered from the members' own records, and the series may have further members that aren't given here. A pair of members is compared in the methods that have both. The methods disagree on it if two put it in opposite orders, each by more than any stated margin, and it's otherwise too close to tell if one is within that margin. Signs are counted likewise. A percentage is null where the mean size is within the margin. Agreement between methods doesn't show that they're right.", "quantities": [{"quantity": "binding of the last atom, against a lone adatom, in eV", "methods_and_checks": ["Slab DFT in our DFT code, on the lowest flat and heaped clusters that a search with learned potentials and DFT found. Each semilocal method relaxed those, and any hybrid's or VASP's values are single points. A positive binding is a gain. One that breaks or much stretches a bond of the slab counts as reacted, and is used only where no other was found, or where most clusters react. A cluster is heaped if an atom sits on top of others, or stands over 1.2 Å above one and clearly further from the slab, so an upright one counts. Any other is called flat, and can be tilted, puckered or even three-dimensional. Either may be a saddle. This method missed our own marks against measurements. In r²SCAN+rVV10, dimers' binding on metals had a median error of 47% (0.09 eV; always guessing the measured median gives 34%), too strong in 6 of 14, with the right sign in 10 of 11 changes over 0.1 eV. Lone atoms' binding, nearly all on metals, had a median error of 26% (0.53 eV; always guessing the measured median gives 15%), too strong in 21 of 26, with the right sign in 48 of 62 changes over 0.1 eV. Whether the flat cluster of six is the lower gave the observed wetting in 50 of 59 pairs, and wrongly said 'wets' in 9 and 'does not wet' in 0, while guessing that metals alone are wetted gets 50. No nitride, silica or passivated face was among these. The search can miss a form's lowest cluster, and the slab, its mesh or a sheet's cell can be too small. A search of twice the effort from another seed, on 25 random pairs whose surface mostly stays intact, ended over 0.1 eV lower for 8 of 129 structures and as much higher for 1 (by at most 1.2 eV, or 11% of that one's binding against free atoms). It found 6 forms that the first hadn't, and missed 3. With a denser mesh (and a metal one layer thicker) or a wider sheet, the binding per atom of 12 clusters of four against free atoms moved by at most 0.09 eV (2%). Heaped less flat moved by at most 0.11 eV (10% of its mean size), but for one case whose new search missed the lowest heap, by 2.0 eV."], "members": [{"member": "2 atoms", "note": "Its own record lists doubts.", "r²SCAN+rVV10": -0.04, "RPBE": 0.08}, {"member": "3 atoms", "note": "Its own record lists doubts.", "r²SCAN+rVV10": 0.53, "RPBE": 0.41}, {"member": "4 atoms", "note": "Its own record lists doubts.", "r²SCAN+rVV10": 0.06, "RPBE": 0.25}, {"member": "5 atoms", "note": "Its own record lists doubts.", "r²SCAN+rVV10": 0.55, "RPBE": 0.49}, {"member": "6 atoms", "note": "Its own record lists doubts.", "r²SCAN+rVV10": 0.53, "RPBE": 0.46}], "agreement": {"margin": 0.05, "RPBE against r²SCAN+rVV10": {"on_each_member's_sign": {"agree": 4, "disagree": 0, "too_close_to_tell": 1}, "on_each_pair's_order": {"agree": 7, "disagree": 0, "too_close_to_tell": 3}, "mean_difference": 0.012, "mean_absolute_difference_as_percent_of_the_mean_size": 32.7, "mean_absolute_difference_in_changes_between_members_as_percent_of_their_mean_size": 49.1}}}, {"quantity": "energy per atom over the bulk metal, in eV", "methods_and_checks": ["Slab DFT in our DFT code, on the lowest flat and heaped clusters that a search with learned potentials and DFT found. Each semilocal method relaxed those, and any hybrid's or VASP's values are single points. A positive binding is a gain. One that breaks or much stretches a bond of the slab counts as reacted, and is used only where no other was found, or where most clusters react. A cluster is heaped if an atom sits on top of others, or stands over 1.2 Å above one and clearly further from the slab, so an upright one counts. Any other is called flat, and can be tilted, puckered or even three-dimensional. Either may be a saddle. This method missed our own marks against measurements. In r²SCAN+rVV10, dimers' binding on metals had a median error of 47% (0.09 eV; always guessing the measured median gives 34%), too strong in 6 of 14, with the right sign in 10 of 11 changes over 0.1 eV. Lone atoms' binding, nearly all on metals, had a median error of 26% (0.53 eV; always guessing the measured median gives 15%), too strong in 21 of 26, with the right sign in 48 of 62 changes over 0.1 eV. Whether the flat cluster of six is the lower gave the observed wetting in 50 of 59 pairs, and wrongly said 'wets' in 9 and 'does not wet' in 0, while guessing that metals alone are wetted gets 50. No nitride, silica or passivated face was among these. The search can miss a form's lowest cluster, and the slab, its mesh or a sheet's cell can be too small. A search of twice the effort from another seed, on 25 random pairs whose surface mostly stays intact, ended over 0.1 eV lower for 8 of 129 structures and as much higher for 1 (by at most 1.2 eV, or 11% of that one's binding against free atoms). It found 6 forms that the first hadn't, and missed 3. With a denser mesh (and a metal one layer thicker) or a wider sheet, the binding per atom of 12 clusters of four against free atoms moved by at most 0.09 eV (2%). Heaped less flat moved by at most 0.11 eV (10% of its mean size), but for one case whose new search missed the lowest heap, by 2.0 eV."], "members": [{"member": "2 atoms", "note": "Its own record lists doubts.", "r²SCAN+rVV10": 0.69, "RPBE": 0.7}, {"member": "3 atoms", "note": "Its own record lists doubts.", "r²SCAN+rVV10": 0.5, "RPBE": 0.58}, {"member": "4 atoms", "note": "Its own record lists doubts.", "r²SCAN+rVV10": 0.53, "RPBE": 0.56}, {"member": "5 atoms", "note": "Its own record lists doubts.", "r²SCAN+rVV10": 0.45, "RPBE": 0.49}, {"member": "6 atoms", "note": "Its own record lists doubts.", "r²SCAN+rVV10": 0.4, "RPBE": 0.46}], "agreement": {"margin": 0.04, "RPBE against r²SCAN+rVV10": {"on_each_member's_sign": {"agree": 5, "disagree": 0}, "on_each_pair's_order": {"agree": 8, "disagree": 0, "too_close_to_tell": 2}, "mean_difference": 0.044, "mean_absolute_difference_as_percent_of_the_mean_size": 8.6, "mean_absolute_difference_in_changes_between_members_as_percent_of_their_mean_size": 25.8}}}, {"quantity": "heaped less flat, for the whole cluster (positive if flat is lower), in eV", "methods_and_checks": ["Slab DFT in our DFT code, on the lowest flat and heaped clusters that a search with learned potentials and DFT found. Each semilocal method relaxed those, and any hybrid's or VASP's values are single points. A positive binding is a gain. One that breaks or much stretches a bond of the slab counts as reacted, and is used only where no other was found, or where most clusters react. A cluster is heaped if an atom sits on top of others, or stands over 1.2 Å above one and clearly further from the slab, so an upright one counts. Any other is called flat, and can be tilted, puckered or even three-dimensional. Either may be a saddle. This method missed our own marks against measurements. In r²SCAN+rVV10, dimers' binding on metals had a median error of 47% (0.09 eV; always guessing the measured median gives 34%), too strong in 6 of 14, with the right sign in 10 of 11 changes over 0.1 eV. Lone atoms' binding, nearly all on metals, had a median error of 26% (0.53 eV; always guessing the measured median gives 15%), too strong in 21 of 26, with the right sign in 48 of 62 changes over 0.1 eV. Whether the flat cluster of six is the lower gave the observed wetting in 50 of 59 pairs, and wrongly said 'wets' in 9 and 'does not wet' in 0, while guessing that metals alone are wetted gets 50. No nitride, silica or passivated face was among these. The search can miss a form's lowest cluster, and the slab, its mesh or a sheet's cell can be too small. A search of twice the effort from another seed, on 25 random pairs whose surface mostly stays intact, ended over 0.1 eV lower for 8 of 129 structures and as much higher for 1 (by at most 1.2 eV, or 11% of that one's binding against free atoms). It found 6 forms that the first hadn't, and missed 3. With a denser mesh (and a metal one layer thicker) or a wider sheet, the binding per atom of 12 clusters of four against free atoms moved by at most 0.09 eV (2%). Heaped less flat moved by at most 0.11 eV (10% of its mean size), but for one case whose new search missed the lowest heap, by 2.0 eV."], "members": [{"member": "4 atoms", "note": "Its own record lists doubts.", "r²SCAN+rVV10": 0.9, "RPBE": 0.52}, {"member": "5 atoms", "note": "Its own record lists doubts.", "r²SCAN+rVV10": 0.98, "RPBE": 0.7}, {"member": "6 atoms", "note": "Its own record lists doubts.", "r²SCAN+rVV10": 1.12, "RPBE": 0.68}], "agreement": {"margin": 0.05, "RPBE against r²SCAN+rVV10": {"on_each_member's_sign": {"agree": 3, "disagree": 0}, "on_each_pair's_order": {"agree": 2, "disagree": 0, "too_close_to_tell": 1}, "mean_difference": -0.367, "mean_absolute_difference_as_percent_of_the_mean_size": 36.7, "mean_absolute_difference_in_changes_between_members_as_percent_of_their_mean_size": 72.7}}}]}